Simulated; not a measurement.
{"property": "wetting of a surface by a metal: the energies of its first pseudomorphic layers", "metal": "Re", "substrate": "monolayer MoS₂", "series": ["Whole layers on monolayer MoS₂, by the metal", "Whole layers of Re, by the substrate"], "slab": "It's one free-standing layer. Its cell has 3 atoms.", "method": "Plane-wave PAW DFT, with a dipole correction, a 15×15 k-mesh and 0.15 eV of Gaussian smearing, from which the energies are extrapolated to none. r²SCAN+rVV10 (cutoff 450 eV) chose the structures. PBEsol (420 eV) and rev-vdW-DF2 (420 eV) relaxed those again wherever they give a value, with no wider search. Each of these has its own lattice constant. In the DFT code each final energy had a search for lower electronic states with collinear spins, which doesn't try every magnetic order. There is no spin–orbit, zero-point or thermal term, and no vibrations were calculated. The free atom is in each method's lowest state, which needn't be the real atom's.", "search": "Each layer has one atom in the face's smallest cell. It was relaxed from several symmetric places on each of the lowest stacks so far. Each method then relaxed the best again from a shifted start with no symmetry, while the other places may be saddles. Structures in which the metal tears the sheet weren't searched for, and can lie lower. The face's smallest cell allows nothing with a longer period, such as a slightly denser or looser layer, a dislocation, a ripple, or an alloy or antiferromagnetic order within a layer, any of which could lie lower. The clean face is unreconstructed too, which favours wetting where the real one reconstructs.", "definitions": "A layer's energy is the best stack's with it less the best without it, for each atom, over the unstrained bulk metal. If the first is negative, a whole layer is lower than large islands on this bare surface, so the metal wets it in equilibrium. If it's positive, this pseudomorphic layer alone doesn't wet.", "known_errors": "This method missed our own mark against measurements. In r²SCAN+rVV10 the first layer's sign gave the observed growth in 29 of 35 pairs, and wrongly said 'wets' in 1 and 'does not wet' in 5, while guessing that metals alone are wetted gets 29. Most of the latter misses are cobalt's. Real growth needn't be in equilibrium, and no nitride or carbide was among those pairs. On twelve of their own faces, metals' layers, which should be zero, were within 0.04 eV of it (about 1% of their cohesive energies). The smallest cell can hold a layer that isn't stable. ", "layers'_energies_over_the_bulk_metal_eV": {"layer 1": {"r²SCAN+rVV10": 3.71, "PBEsol": 3.43, "rev-vdW-DF2": 3.53}, "layer 2": {"r²SCAN+rVV10": -0.24, "PBEsol": -0.1, "rev-vdW-DF2": -0.3}, "layer 3": {"r²SCAN+rVV10": 1.02, "PBEsol": 0.91, "rev-vdW-DF2": 0.91}}, "agreement_on_the_sign": {"layer 1": "all 3 methods agree", "layer 2": "all 3 methods agree", "layer 3": "all 3 methods agree"}, "first_layer's_change_of_the_surface_energy_J_per_m2": {"r²SCAN+rVV10": 6.82, "PBEsol": 6.44, "rev-vdW-DF2": 6.5}, "first_layer's_binding_against_free_atoms_eV": {"r²SCAN+rVV10": 4.25, "PBEsol": 5.35, "rev-vdW-DF2": 4.55}, "free_atom's_unpaired_electrons": {"r²SCAN+rVV10": 5.0, "PBEsol": 5.0, "rev-vdW-DF2": 5.0}, "bulk_metal_cohesive_energy_eV": {"r²SCAN+rVV10": 7.96, "PBEsol": 8.79, "rev-vdW-DF2": 8.08}, "in_r²SCAN+rVV10": {"surface_cell_ang": [[3.172, 0.0], [1.586, 2.747]], "bulk_metal": "hcp, with a = 2.752 Å and c = 4.453 Å", "principal_strains_of_the_layers_percent": {"against its own hcp (0001)": [15.3, 15.3]}, "clean_slab": {"highest_filled_and_lowest_empty_level_on_the_mesh_from_the_vacuum_eV": [-6.16, -4.39]}, "with 1 layer": {"neighbours_beneath_from_the_first_layer_up": ["3 S at 2.29 Å, and straight above Mo at a depth of 2.96 Å"], "top_layer's_other_places_over_this_one_eV": {"1 S at 2.19 Å, and straight above S at a depth of 2.19 Å": 0.41, "3 S at 2.39 Å": 0.65}, "bader_charges_from_the_first_layer_up_e": [0.41], "Hirshfeld_moments_from_the_first_layer_up_muB": [0.0], "top_layer's_d_band_centre_within_-10_to_8_eV_of_the_Fermi_level_eV": -1.12, "work_function_eV": 5.12, "atoms_ang": ["S 1.586 0.916 2.014", "Mo 0.000 0.000 3.571", "S 1.586 0.916 5.157", "Re 4.759 2.747 6.535"]}, "with 2 layers": {"neighbours_beneath_from_the_first_layer_up": ["1 S at 2.43 Å, and straight above S at a depth of 2.43 Å", "3 Re at 2.42 Å, and straight above Mo at a depth of 5.60 Å"], "bader_charges_from_the_first_layer_up_e": [0.23, -0.04], "Hirshfeld_moments_from_the_first_layer_up_muB": [0.0, 0.0], "top_layer's_d_band_centre_within_-10_to_8_eV_of_the_Fermi_level_eV": -1.31, "work_function_eV": 4.84, "atoms_ang": ["S 1.586 0.916 2.008", "Mo 0.000 0.000 3.562", "S 1.586 0.916 5.148", "Re 1.586 0.916 7.575", "Re 4.759 2.747 9.163"]}, "with 3 layers": {"neighbours_beneath_from_the_first_layer_up": ["1 S at 2.36 Å, and straight above S at a depth of 2.36 Å", "1 Re at 2.50 Å and 2 Re at 2.68 Å", "2 Re at 2.49 Å and 1 Re at 2.70 Å, and straight above Mo at a depth of 7.58 Å"], "bader_charges_from_the_first_layer_up_e": [0.04, 0.29, -0.16], "Hirshfeld_moments_from_the_first_layer_up_muB": [0.0, 0.0, 0.0], "top_layer's_d_band_centre_within_-10_to_8_eV_of_the_Fermi_level_eV": -0.69, "work_function_eV": 4.54, "atoms_ang": ["S 1.772 1.023 2.027", "Mo 0.186 0.107 3.576", "S 1.776 1.025 5.152", "Re 1.702 0.983 7.508", "Re 3.141 1.814 9.379", "Re 4.905 2.832 11.156"]}}, "run_times": ["r²SCAN+rVV10 scan of a sheet's lattice constant in the DFT code (3 atoms): 13 s on 8 vCPUs (AMD EPYC).", "r²SCAN+rVV10 relaxation of a clean slab (3 atoms): 16 s on 16 vCPUs (AMD EPYC).", "r²SCAN+rVV10 relaxation of whole layers, with the search for lower states, in the DFT code, 28 runs (4 to 6 atoms): 50 to 269 s each on 8 vCPUs (AMD EPYC, Intel Xeon).", "r²SCAN+rVV10 relaxation of whole layers from a shifted start, with no symmetry, in the DFT code, 3 runs (4 to 6 atoms): 23 to 42 s each on 8 vCPUs (AMD EPYC).", "PBEsol scan of a sheet's lattice constant in the DFT code (3 atoms): 12 s on 8 vCPUs (AMD EPYC).", "PBEsol relaxation of a clean slab (3 atoms): 4 s on 16 vCPUs (AMD EPYC).", "PBEsol relaxation of whole layers, with the search for lower states, in the DFT code, 3 runs (4 to 6 atoms): 27 to 65 s each on 8 vCPUs (AMD EPYC).", "PBEsol relaxation of whole layers from a shifted start, with no symmetry, in the DFT code, 3 runs (4 to 6 atoms): 15 to 24 s each on 8 vCPUs (AMD EPYC).", "rev-vdW-DF2 scan of a sheet's lattice constant in the DFT code (3 atoms): 16 s on 8 vCPUs (AMD EPYC).", "rev-vdW-DF2 relaxation of a clean slab (3 atoms): 4 s on 16 vCPUs (AMD EPYC).", "rev-vdW-DF2 relaxation of whole layers, with the search for lower states, in the DFT code, 3 runs (4 to 6 atoms): 37 to 66 s each on 8 vCPUs (AMD EPYC).", "rev-vdW-DF2 relaxation of whole layers from a shifted start, with no symmetry, in the DFT code, 3 runs (4 to 6 atoms): 17 to 23 s each on 8 vCPUs (AMD EPYC).", "r²SCAN+rVV10 single point of a clean slab, with the search for lower states, in the DFT code (3 atoms): 15 s on 16 vCPUs (AMD EPYC).", "r²SCAN+rVV10 states of a free atom in the DFT code (1 atoms): 34 s on 8 vCPUs (AMD EPYC).", "r²SCAN+rVV10 relaxation of a bulk metal in the DFT code (2 atoms): 15 s on 8 vCPUs (AMD EPYC).", "PBEsol single point of a clean slab, with the search for lower states, in the DFT code (3 atoms): 12 s on 16 vCPUs (AMD EPYC).", "PBEsol states of a free atom in the DFT code (1 atoms): 11 s on 8 vCPUs (AMD EPYC).", "PBEsol relaxation of a bulk metal in the DFT code (2 atoms): 9 s on 8 vCPUs (AMD EPYC).", "rev-vdW-DF2 single point of a clean slab, with the search for lower states, in the DFT code (3 atoms): 10 s on 16 vCPUs (AMD EPYC).", "rev-vdW-DF2 states of a free atom in the DFT code (1 atoms): 17 s on 8 vCPUs (AMD EPYC).", "rev-vdW-DF2 relaxation of a bulk metal in the DFT code (2 atoms): 11 s on 8 vCPUs (AMD EPYC)."]}